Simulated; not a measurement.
{"formula": "FrVP2S7", "space_group": "C2", "property": "effective masses", "method": {"name": "r²SCAN+rVV10 without spin–orbit coupling or phonons, as the bare bands' conductivity masses, averaged over each edge's carriers at 300 K", "program": "The DFT code and BoltzTraP2 26.3.1"}, "notes": ["A carrier's mass is the harmonic mean over directions.", "The distance to the next band is the least at one k-point, among the states within 0.1 eV of the edge.", "The moments are held in their order, which a real crystal may have lost at 300 K. Another order, even of nearly the same energy, can halve or double a heavy mass.", "The remaining notes are on the crystal's structure and ground state.", "Nearly all the compounds of Fr from which the hull is built are copies of like elements' compounds, so a missing competing phase is likelier than usual.", "Without a U, the gap in r²SCAN+rVV10 of a compound with moments on an open d shell can be several times too narrow.", "r²SCAN+rVV10 can choose the wrong magnetic order, or give one to a crystal that really has none."], "caution": "Some of these results are doubtful; see the notes after them.", "structure": {"cell": {"a": 8.63, "b": 9.533, "c": 6.839, "beta": 97.97}, "sites": [["Fr", "2a", 0, 0, 0], ["V", "2b", 0, 0.3954, 0.5], ["P", "4c", 0.1968, 0.7532, 0.5808], ["S", "2b", 0, 0.8895, 0.5], ["S", "4c", 0.1276, 0.581, 0.7155], ["S", "4c", 0.1585, 0.3699, 0.2273], ["S", "4c", 0.1924, 0.2325, 0.6612]], "relaxed_in": "r²SCAN+rVV10", "starting_structure": "a guess, made by putting other elements into another crystal's structure, with its cell estimated from like compounds, by learned potentials and a fit to DFT's volumes"}, "values": {"electron_mass_mₑ": 9.7, "electron_masses_by_direction_mₑ": {"normal to the bc plane": 4.0, "along b": 26, "along c": 42}, "electron_density_of_states_mass_mₑ": 8.2, "effective_density_of_conduction_states_at_300_K_per_cm3": 5.9e+20, "distance_to_the_next_conduction_band_of_its_spin_eV": 0.93, "hole_mass_mₑ": 5.1, "hole_masses_by_direction_mₑ": {"at 8° from [101]": 4.0, "along b": 4.8, "at 21° from [10−1]": 7.4}, "hole_density_of_states_mass_mₑ": 3.6, "effective_density_of_valence_states_at_300_K_per_cm3": 1.7e+20, "distance_to_the_next_valence_band_of_its_spin_eV": 0.23}, "ground_state": {"method": "r²SCAN+rVV10", "program": "dft", "energy_above_hull_meV_per_atom": 0, "magnetic_order": "antiferromagnetic"}, "notes_on_the_results": {"notes": ["The gap of these bands, 0.85 eV, is well under HSE06's, 2.43, but HSE06 can overstate the gaps of such compounds, so either may be the nearer.", "The magnetic cell is twice as large as the crystal's primitive cell. That folds the bands, so the next band can be the same one, brought from another wavevector."], "on_the_method": {"known_error": "We have no test on magnets or on bands as narrow as its electrons' and holes', whose masses depend strongly on the functional, and whose real carriers often hop as small polarons."}}, "run_times": {"this_property": ["r²SCAN+rVV10 single point with band energies, 4 runs (22 atoms, 72 k-points, spin-polarised): from 2.0 min (bands at 32 k-points) to 7.8 min (bands at 320 k-points) on 16 vCPUs, summing to 15 min.", "BoltzTraP2, band interpolation and Boltzmann transport (22 atoms, 6 bands, 175 irreducible k-points): 2 s on 4 vCPUs (AMD EPYC).", "Together these used 4.1 vCPU-hours."]}}